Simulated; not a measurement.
{"title": "Diffusion of P through Ta₂N, as an interstitial", "series": ["Light impurities in Ta₂N, between the sites", "P in conducting nitrides, between the sites"], "method": "Plane-wave PAW DFT in VASP 6.6.1, in a neutral periodic cell of the ideal crystal, of fixed size, with no spin–orbit coupling. The supercells have no spin, though PBEsol tested the guest's main structures for a moment. The learned potentials PET-OMat-S 1.0 and PET-MAD-S 1.6 proposed structures and shaped the optimiser's steps, and give none of the values. r²SCAN relaxed them with quicker settings: a coarse 2×2×2 k-mesh, a smearing of 0.2 eV, a cutoff of 400 eV, and softer PAW datasets, some with fewer semicore shells. Those also gave the guest's force constants, by central differences with the host held still. Its final energies are single points at 500 eV, with the recommended or harder datasets, on a 5×5×5 mesh in the coarse mesh's density (Harris's energy), extrapolated from a smearing of 0.1 eV to none. For those each structure was given any symmetry that it had within 0.1 Å, and stretched to those datasets' lattice, which was relaxed at 800 eV. r²SCAN+rVV10, PBEsol and RPBE gave single points at those structures on the coarse mesh, stretched to each one's own lattice (for r²SCAN+rVV10 only to first order, by the pressure), and take r²SCAN's correction for the mesh and its force constants. Each relaxed its own gases and elements.", "search": "Between them the potentials found 69 forms and tried 183 paths. r²SCAN's runs on those that could matter numbered 56 for single points, 3 for relaxations and 3 for searches for saddles. Each new saddle that converged was followed down to its ends. Twenty random cases were searched again, harder and from another seed but with the same potentials. They gave no path that was over 0.02 eV (1%) lower. The guest may push out a host atom that stays near, but the crystal has no other defect. In a real film, grain boundaries are often much faster than the lattice.", "definitions": "A migration barrier is the highest saddle of the lowest path found on which the guest can travel without end in those directions, over its lowest form. Directions are on the conventional cell's three axes. The diffusivity is a lone interstitial's, from harmonic transition-state theory for each hop found, summed over the crystal's network of them. It counts only the guest's own vibrations, and leaves out the host's, tunnelling, recrossing, expansion, melting and changes of phase. The theory fails where a barrier is under a few kT, and an error of 0.1 eV is 0.75 decades at 400 °C. The activation energy and D₀ are those of the tangent to ln D against 1/kT. The permeability is the interstitials' steady flux times a film's thickness, with 1 bar of each named gas on one side and no guest on the other. It assumes a dilute solution, surfaces in equilibrium with the gases, and that no compound of the guest forms, so under a reactive gas it's only a coefficient, to be scaled down to the guest's real activity. A relaxation volume is the defect's swelling of the crystal at a fixed shape: the rise in the cell's pressure times its volume, over the bulk modulus for an even scaling of the perfect crystal. A free crystal's can differ much where the crystal is anisotropic or its atoms shift under pressure, and a small one even in sign. The strain energy is roughly what the even swelling would release, and hasn't been taken off.", "known_errors": "We found no sound measurement for this sort of guest and host, so these values are unchecked. In tests, a still finer mesh moved barriers by up to 0.04 eV (3%) in eight cases, harder datasets at 600 eV by up to 0.01 eV (1%) in six, and a self-consistent density by as much in five. The fine mesh's own correction can be 0.2 eV (about 10%), so the path that the coarse one chose may not be quite the lowest. The cell's size wasn't tested. Relaxation volumes come from the coarse mesh, and were up to 12% off for five interstitials, and probably about 20% for copper's vacancy, though one doubtful test gave 50%. A hop that seemed to lie well under the highest had only one single point, which can miss its top.", "doubts": ["Some of these results are doubtful; see the notes after them."], "host": {"name": "Ta₂N", "structure": "ε-Fe₂N type, a hexagonal metal with half its octahedral holes filled", "space_group": "P-31m (162)", "r²SCAN lattice constants, Å": [5.297, 5.297, 4.936], "r²SCAN bulk modulus, under a uniform stretch with no relaxation, GPa": 302, "supercell": "108 sites, about 12 Å or more from their images", "formation energy, eV per atom": {"r²SCAN": -1.01, "r²SCAN+rVV10": -1.06, "PBEsol": -1.05, "RPBE": -0.78}, "r²SCAN mean Bader charges, e": {"Ta": 0.9, "N": -1.81}}, "traps": "In r²SCAN, the N vacancy binds this guest by 2.35 eV. In r²SCAN, the Ta vacancy binds this guest by 2.38 eV. That vacancy isn't a plain one: with the guest a host atom leaves its site. Such traps lower the effective diffusivity, but not the steady permeation by interstitials.", "values": {"migration barrier within the (0 0 1) plane, eV": {"static": {"r²SCAN": 2.63, "r²SCAN+rVV10": 2.61, "PBEsol": 2.62, "RPBE": 2.5}, "with zero-point energies": {"r²SCAN": 2.6, "r²SCAN+rVV10": 2.58, "PBEsol": 2.58, "RPBE": 2.46}}, "migration barrier in all three dimensions, eV": {"static": {"r²SCAN": 3.29, "r²SCAN+rVV10": 3.34, "PBEsol": 3.29, "RPBE": 3.0}, "with zero-point energies": {"r²SCAN": 3.28, "r²SCAN+rVV10": 3.33, "PBEsol": 3.28, "RPBE": 2.99}}, "agreement": "r²SCAN, r²SCAN+rVV10, PBEsol and RPBE put the lowest static barrier from 2.50 to 2.63 eV, a spread of 5% of r²SCAN's value.", "diffusivity in the fastest direction": {"direction, in r²SCAN at 400 °C": "within the (0 0 1) plane", "log₁₀ D, with D in m²/s": {"100 °C": {"r²SCAN": -42.1, "r²SCAN+rVV10": -41.9, "PBEsol": -42.0, "RPBE": -40.3}, "400 °C": {"r²SCAN": -26.3, "r²SCAN+rVV10": -26.2, "PBEsol": -26.3, "RPBE": -25.4}, "800 °C": {"r²SCAN": -19.0, "r²SCAN+rVV10": -18.9, "PBEsol": -19.0, "RPBE": -18.4}}, "activation energy at 400 °C, eV": {"r²SCAN": 2.62, "r²SCAN+rVV10": 2.6, "PBEsol": 2.61, "RPBE": 2.49}, "log₁₀ D₀ at 400 °C, with D₀ in m²/s": {"r²SCAN": -6.7, "r²SCAN+rVV10": -6.7, "PBEsol": -6.7, "RPBE": -6.7}}, "diffusivity in the slowest direction": {"direction, in r²SCAN at 400 °C": "along [0 0 1]", "log₁₀ D, with D in m²/s": {"100 °C": {"r²SCAN": -51.0, "r²SCAN+rVV10": -51.6, "PBEsol": -51.2, "RPBE": -47.2}, "400 °C": {"r²SCAN": -31.2, "r²SCAN+rVV10": -31.5, "PBEsol": -31.3, "RPBE": -29.0}, "800 °C": {"r²SCAN": -22.0, "r²SCAN+rVV10": -22.2, "PBEsol": -22.0, "RPBE": -20.6}}, "activation energy at 400 °C, eV": {"r²SCAN": 3.3, "r²SCAN+rVV10": 3.34, "PBEsol": 3.32, "RPBE": 3.02}, "log₁₀ D₀ at 400 °C, with D₀ in m²/s": {"r²SCAN": -6.5, "r²SCAN+rVV10": -6.5, "PBEsol": -6.5, "RPBE": -6.4}}, "log₁₀ of the permeability in the fastest direction, in atoms m⁻¹ s⁻¹": {"under P₂": {"100 °C": {"r²SCAN": -37.2, "r²SCAN+rVV10": -34.8, "PBEsol": -34.1, "RPBE": -39.7}, "400 °C": {"r²SCAN": -13.0, "r²SCAN+rVV10": -11.7, "PBEsol": -11.3, "RPBE": -14.4}, "800 °C": {"r²SCAN": -1.7, "r²SCAN+rVV10": -0.9, "PBEsol": -0.6, "RPBE": -2.6}}, "under PH₃ and H₂": {"100 °C": {"r²SCAN": -43.5, "r²SCAN+rVV10": -41.2, "PBEsol": -41.7, "RPBE": -43.9}, "400 °C": {"r²SCAN": -14.1, "r²SCAN+rVV10": -12.8, "PBEsol": -13.1, "RPBE": -14.3}, "800 °C": {"r²SCAN": -0.3, "r²SCAN+rVV10": 0.5, "PBEsol": 0.3, "RPBE": -0.4}}}}, "the lowest form, in r²SCAN": {"form": "The guest is on a site of N, 0.04 Å from its centre. An atom of N (4.0 Å from the guest) lies off the sites, or shares one.", "guest's nearest atoms' distances, Å": {"Ta": [2.31, 2.32, 2.33, 2.33, 2.33, 2.34]}, "guest's Bader charge, e": -1.68, "guest's Bader volume, Å³": 15.9, "quanta of the guest's vibrations, meV": [59, 60, 63], "relaxation volume, Å³": 15.3, "strain energy of the fixed cell, eV": 0.15, "atoms around the guest (x y z from it, Å)": "Ta 1.03 -1.57 1.34; Ta -0.95 1.69 -1.27; Ta 1.87 -0.08 -1.39; Ta -1.05 -1.56 -1.37; Ta 0.84 1.69 1.37; Ta -1.92 -0.07 1.33; N 2.67 -1.51 -0.03; N -2.71 -1.53 -0.03; N -0.03 3.13 0.09"}, "the highest saddle for travel within the (0 0 1) plane, in r²SCAN": {"on a hop in which": "the guest moves 3.04 Å", "form": "The guest lies 1.5 Å from the nearest site, which is one of Ta. Sites with no atom of their own within 0.7 Å: Ta (1.5 Å from the guest), Ta (1.5 Å from the guest). An atom of Ta (2.2 Å from the guest) lies off the sites, or shares one. An atom of Ta (2.2 Å from the guest) lies off the sites, or shares one.", "guest's nearest atoms' distances, Å": {"Ta": [2.21, 2.21, 2.6, 2.6, 2.6, 2.6], "N": [2.77, 2.77]}, "guest's Bader charge, e": -1.23, "guest's Bader volume, Å³": 15.5, "quanta of the guest's vibrations across the path, meV": [39, 81], "relaxation volume, Å³": 14.7, "strain energy of the fixed cell, eV": 0.14, "atoms around the guest (x y z from it, Å)": "Ta 0.72 -1.24 1.67; Ta -0.72 1.24 -1.67; Ta 0.42 2.27 1.20; Ta 2.18 -0.77 -1.20; Ta -2.18 0.77 1.20; Ta -0.42 -2.27 -1.20; N 1.38 -2.40 0.00; N -1.38 2.40 0.00; N -1.35 -0.73 -2.53; N 1.35 0.73 2.53; N -1.31 -0.80 2.53; N 1.31 0.80 -2.53; Ta -3.07 -0.75 -1.25; Ta 3.07 0.75 1.25; Ta 2.18 2.28 -1.25; Ta -2.18 -2.28 1.25"}, "the highest saddle for travel in all three dimensions, in r²SCAN": {"on a hop in which": "an atom of N moves 1.91 Å", "form": "The guest lies 2.02 Å from the nearest site, which is one of Ta. Site with no atom of its own within 0.7 Å: N (2.3 Å from the guest). An atom of N (4.0 Å from the guest) lies off the sites, or shares one.", "guest's nearest atoms' distances, Å": {"Ta": [2.29, 2.29, 2.29, 2.35, 2.35, 2.37], "N": [2.78]}, "guest's Bader charge, e": -1.58, "guest's Bader volume, Å³": 15.3, "quanta of the guest's vibrations, meV": [59, 62, 62], "relaxation volume, Å³": 19.1, "strain energy of the fixed cell, eV": 0.24, "atoms around the guest (x y z from it, Å)": "Ta 1.05 1.59 -1.27; Ta -1.97 0.01 -1.17; Ta 0.91 -1.72 -1.22; Ta 1.81 0.04 1.50; Ta -0.98 1.52 1.51; Ta -0.87 -1.64 1.48; N -0.02 -0.03 2.78; N 2.64 1.49 0.16; N -2.68 1.52 0.18; N -0.02 -3.08 0.15"}, "path": {"about": "These hops can be repeated without end, with any steps between forms that differ by under 0.35 Å, which are taken to have no barrier and aren't listed. Energies here are r²SCAN's with the quicker settings, which can be 0.1 eV or more off, over form A, which is the lowest. A form with no energy wasn't fully relaxed in DFT, and its shape may be a learned potential's. A is in none of these hops, so the barrier includes their forms' height over it, and reaching them from A may cost more.", "forms": {"A": {"energy, eV": 0.0, "form": "The guest is on a site of N, 0.04 Å from its centre. An atom of N (4.0 Å from the guest) lies off the sites, or shares one.", "guest's nearest atoms' distances, Å": {"Ta": [2.31, 2.32, 2.33, 2.33, 2.33, 2.34]}}, "B": {"energy, eV": null, "form": "The guest lies 2.14 Å from the nearest site, which is one of Ta.", "guest's nearest atoms' distances, Å": {"Ta": [2.33, 2.33, 2.33, 2.33, 2.33, 2.33], "N": [2.65, 2.65]}}}, "hops": [{"from": "B", "to": "B", "in which": "the guest moves 3.04 Å", "top, eV": 2.56}]}, "notes_on_the_results": {"doubts": ["This crystal has empty places, and in the lowest interstitial at least one of its atoms has left its own site, which may take a high barrier. The values assume that such an atom stays near, though it may go off altogether and leave the guest with a vacancy. By the quicker settings, the guest in the undisturbed crystal lies about 0.8 eV higher, and would have a higher solution energy, a stronger binding to vacancies and perhaps a lower barrier, by up to that much.", "At a limiting saddle it's mostly the host's atoms that move, so its prefactor assumes a quantum of 20 meV for them."]}, "run_times": ["a perfect crystal, relaxed in r²SCAN in VASP, 3 runs (1 to 9 atoms): 60 to 1,404 s each on 32 vCPUs (AMD EPYC, Intel Xeon).", "a perfect crystal, relaxed in PBEsol in VASP, 2 runs (1 to 9 atoms): 65 to 1,198 s each on 32 vCPUs (Intel Xeon).", "a perfect crystal, relaxed in RPBE in VASP, 2 runs (1 to 9 atoms): 53 to 1,016 s each on 32 vCPUs (AMD EPYC, Intel Xeon).", "a perfect crystal, relaxed in r²SCAN+rVV10 in VASP, 2 runs (1 to 9 atoms): 73 to 1,318 s each on 32 vCPUs (AMD EPYC).", "a reference gas, relaxed in r²SCAN in VASP, with its vibrations, 4 runs (2 to 4 atoms): 186 to 377 s each on 16 vCPUs (AMD EPYC).", "a reference gas, relaxed in PBEsol in VASP, with its vibrations, 4 runs (2 to 4 atoms): 65 to 195 s each on 16 vCPUs (AMD EPYC, Intel Xeon).", "a reference gas, relaxed in RPBE in VASP, with its vibrations, 4 runs (2 to 4 atoms): 90 to 185 s each on 16 vCPUs (AMD EPYC).", "a reference gas, relaxed in r²SCAN+rVV10 in VASP, with its vibrations, 4 runs (2 to 4 atoms): 446 to 1,448 s each on 16 vCPUs (AMD EPYC).", "single points in r²SCAN and r²SCAN+rVV10 in VASP, with Bader charges by critic2, and r²SCAN's levels on the fine mesh, 5 runs (108 to 109 atoms): 2,813 to 10,931 s each on 32 vCPUs (AMD EPYC).", "a PBEsol single point in VASP, on the coarse mesh, 5 runs (108 to 109 atoms): 563 to 1,016 s each on 16 vCPUs (AMD EPYC, Intel Xeon).", "a RPBE single point in VASP, on the coarse mesh, 5 runs (108 to 109 atoms): 755 to 1,140 s each on 16 vCPUs (AMD EPYC, Intel Xeon).", "a search for forms and paths with the learned potential PET-OMat-S 1.0, which only proposes structures (109 atoms): 2,044 s on 8 vCPUs (AMD EPYC).", "a search for forms and paths with the learned potential PET-MAD-S 1.6, which only proposes structures (109 atoms): 2,150 s on 8 vCPUs (AMD EPYC).", "the choice of the next runs, with any further paths from the learned potential PET-OMat-S 1.0, 8 runs: 2 to 5 s each on 4 vCPUs (AMD EPYC, Intel Xeon).", "a r²SCAN single point in VASP, to screen a proposed structure, 56 runs (109 atoms): 469 to 1,172 s each on 16 vCPUs (AMD EPYC, Intel Xeon).", "a r²SCAN relaxation in VASP, with the guest's force constants, 3 runs (109 atoms): 2,037 to 2,529 s each on 32 vCPUs (AMD EPYC, Intel Xeon).", "a r²SCAN search for a saddle in VASP, with the guest's force constants and a descent to its ends, 3 runs (109 atoms): 3,220 to 5,776 s each on 32 vCPUs (AMD EPYC, Intel Xeon).", "PBEsol single points in VASP, with and without spin, 2 runs (109 atoms): 1,218 to 1,571 s each on 16 vCPUs (AMD EPYC, Intel Xeon)."]}